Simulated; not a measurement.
{"series": "Adsorption of SiMe3Cl on monoclinic ZrO₂(-111)", "what_changes": "how the surface is ended", "about": "These values are gathered from the members' own records, and the series may have further members that aren't given here. A pair of members is compared in the methods that have both. The methods disagree on it if two put it in opposite orders, each by more than any stated margin, and it's otherwise too close to tell if one is within that margin. Signs are counted likewise. A percentage is null where the mean size is within the margin. Agreement between methods doesn't show that they're right.", "quantities": [{"quantity": "adsorption energy, in eV", "methods_and_checks": ["Plane-wave PAW DFT, with one adsorbate in a periodic slab's cell. A learned potential proposed the poses, r²SCAN+rVV10 relaxed the best, and the other functionals took its lowest structure, which they relaxed again on metals and left as it was elsewhere, so another form may be lower in them. Each value is for the lowest structure found in which the adsorbate stays whole, counted from the clean slab and the free adsorbate, and is negative for binding. A member that reacted in every start, or in effect in its lowest structure, is missing. Reactions weren't searched for and no barrier was calculated, so a member with no remark on a lower product may be only metastable too. Members can also differ in their cell, as each one's coverage shows, and unlike surfaces in their slab's thickness and in how fully they're ended."], "members": [{"member": "bare monoclinic ZrO₂(-111)", "note": "0.8 per nm²; Cl bonded to the surface's Zr at 2.99 Å; the search also met a lower product of a reaction, at -2.46 eV in r²SCAN+rVV10; its class is unchecked against measurements", "r²SCAN+rVV10": -0.84, "rev-vdW-DF2": -0.69, "RPBE-D3": -0.64, "HSE06-D3": -1.0, "ωB97M-V": -0.91}, {"member": "fluorinated monoclinic ZrO₂(-111), with 18.0 F per nm²", "note": "0.8 per nm²; Cl bonded to the surface's Zr at 3.03 Å, with 1 Zr–F bond of the slab opened; counted from a metastable form of the clean slab; its class is unchecked against measurements", "r²SCAN+rVV10": -0.64, "rev-vdW-DF2": -0.53, "RPBE-D3": -0.44, "HSE06-D3": -0.81, "ωB97M-V": -0.7}, {"member": "hydroxylated monoclinic ZrO₂(-111), with 4.5 bridging OH per nm²", "note": "0.8 per nm²; Cl bonded to the surface's Zr at 3.04 Å; the search also met a lower product of a reaction, at -1.93 eV in r²SCAN+rVV10; its class is unchecked against measurements", "r²SCAN+rVV10": -0.68, "rev-vdW-DF2": -0.56, "RPBE-D3": -0.59, "HSE06-D3": -0.83, "ωB97M-V": -0.74}, {"member": "hydroxylated monoclinic ZrO₂(-111), with 2.3 terminal OH, 2.3 bridging OH and 2.3 H₂O per nm²", "note": "0.8 per nm²; Cl bonded to the surface's Zr at 3.06 Å, hydrogen-bonded; the search also met a lower product of a reaction, at -1.56 eV in r²SCAN+rVV10; its class is unchecked against measurements", "r²SCAN+rVV10": -0.68, "rev-vdW-DF2": -0.56, "RPBE-D3": -0.57, "HSE06-D3": -0.79, "ωB97M-V": -0.71}], "agreement": {"margin": 0.05, "all methods": {"on_each_member's_sign": {"agree": 4, "disagree": 0}, "on_each_pair's_order": {"agree": 2, "disagree": 0, "too_close_to_tell": 4}}, "rev-vdW-DF2 against r²SCAN+rVV10": {"on_each_member's_sign": {"agree": 4, "disagree": 0}, "on_each_pair's_order": {"agree": 3, "disagree": 0, "too_close_to_tell": 3}, "mean_difference": 0.125, "mean_absolute_difference_as_percent_of_the_mean_size": 17.6, "mean_absolute_difference_in_changes_between_members_as_percent_of_their_mean_size": 20.0}, "RPBE-D3 against r²SCAN+rVV10": {"on_each_member's_sign": {"agree": 4, "disagree": 0}, "on_each_pair's_order": {"agree": 2, "disagree": 0, "too_close_to_tell": 4}, "mean_difference": 0.15, "mean_absolute_difference_as_percent_of_the_mean_size": 21.1, "mean_absolute_difference_in_changes_between_members_as_percent_of_their_mean_size": 70.0}, "HSE06-D3 against r²SCAN+rVV10": {"on_each_member's_sign": {"agree": 4, "disagree": 0}, "on_each_pair's_order": {"agree": 3, "disagree": 0, "too_close_to_tell": 3}, "mean_difference": -0.147, "mean_absolute_difference_as_percent_of_the_mean_size": 20.8, "mean_absolute_difference_in_changes_between_members_as_percent_of_their_mean_size": 31.7}, "ωB97M-V against r²SCAN+rVV10": {"on_each_member's_sign": {"agree": 4, "disagree": 0}, "on_each_pair's_order": {"agree": 3, "disagree": 0, "too_close_to_tell": 3}, "mean_difference": -0.055, "mean_absolute_difference_as_percent_of_the_mean_size": 7.7, "mean_absolute_difference_in_changes_between_members_as_percent_of_their_mean_size": 20.0}}}]}